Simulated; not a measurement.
{"series": "Wet etching by H₃O⁺ (hydrolysis), with 3 further water molecules: M(NH₂)₂(NH₃)–NHM(NH₂)₂(NH₃)", "what_changes": "the element M", "about": "These values are gathered from the members' own records, and the series may have further members that aren't given here. A pair of members is compared in the methods that have both. The methods disagree on it if two put it in opposite orders, each by more than any stated margin, and it's otherwise too close to tell if one is within that margin. Signs are counted likewise. A percentage is null where the mean size is within the margin. Agreement between methods doesn't show that they're right.", "quantities": [{"quantity": "the free-energy barrier at 25 °C, in kJ/mol, as the largest rise from the separate reactants, their complex or an intermediate", "methods_and_checks": ["Each cluster is a free molecule, whose name gives the bond that breaks after a dash, or as atoms 1 and 2 of its SMILES, and one step's rate isn't a film's etch rate. The functionals' values are def2-TZVPD single points by PySCF 2.15.1, in SMD water unless another continuum is named, on B3LYP-D4's structures, which a learned potential proposed, and with B3LYP-D4's vibrations. Any CCSD(T) is Psi4 1.11's DLPNO, with MP2's correction to the basis limit and ωB97M-V's solvation. The separate reactants are the cluster alone, and the etchant with its waters, each at 1 mol/L but for water, which is pure. Every method's barrier is along the path whose top is the lowest found by ωB97M-V, though it may start from a minimum beside that path, and every method's highest free energy is on that same path, which needn't be the lowest by the other methods. These calculations missed their check against measurements. ωB97M-V's barriers are 13 kJ/mol (17%) off on average for molecules in water, and order 49 of 53 clearly different pairs rightly, but its differences are about as far off as the measured ones are large. Against films' etch rates it's 27 kJ/mol (30%) off for Si, Ge and their compounds, and 44 (54%) too low for metals' oxides. It orders only 24 of 35 clear pairs of films rightly, and wrongly makes nitride faster than silica in dilute HF, and Ge slower than Si in H₂O₂.", "A metal starts with at most four neighbours here, fewer than it has in many solids, and so may react far more easily than its film. Its levels include its uptake of water, which is taken to be fast, so they aren't like for like with a nonmetal's. It can take up only the case's own few waters, which it shares with any second metal, so it may still have too few.", "Water's own path also runs in such a bath, so a barrier above water's doesn't mean that this etchant slows the step."], "members": [{"member": "Al(NH₂)₂(NH₃)–NHAl(NH₂)₂(NH₃)", "note": "Hydrolysis. The cluster's form has NH₂(Al) and NH₂(Al)(Al) in place of the named form's NH(Al)(Al) and NH₃(Al), since none was found that is clearly lower by ωB97M-V.", "ωB97M-V": 53.8, "PBE0-D3(BJ)": 52.5, "r²SCAN-D4": 52.6, "LC-ωPBE-D3(BJ)": 57.4, "ωB97M-V in C-PCM": 50.3}, {"member": "In(NH₂)₂(NH₃)–NHIn(NH₂)₂(NH₃)", "note": "Hydrolysis. The cluster's form has NH₂(In) and NH₂(In)(In) in place of the named form's NH(In)(In) and NH₃(In), since none was found that is clearly lower by ωB97M-V.", "ωB97M-V": 77.9, "PBE0-D3(BJ)": 73.8, "r²SCAN-D4": 75.9, "LC-ωPBE-D3(BJ)": 79.1, "ωB97M-V in C-PCM": 76.1}], "agreement": {"margin": 4.0, "all methods": {"on_each_member's_sign": {"agree": 2, "disagree": 0}, "on_each_pair's_order": {"agree": 1, "disagree": 0}}, "PBE0-D3(BJ) against ωB97M-V": {"on_each_member's_sign": {"agree": 2, "disagree": 0}, "on_each_pair's_order": {"agree": 1, "disagree": 0}, "mean_difference": -2.7, "mean_absolute_difference_as_percent_of_the_mean_size": 4.1, "mean_absolute_difference_in_changes_between_members_as_percent_of_their_mean_size": 11.6}, "r²SCAN-D4 against ωB97M-V": {"on_each_member's_sign": {"agree": 2, "disagree": 0}, "on_each_pair's_order": {"agree": 1, "disagree": 0}, "mean_difference": -1.6, "mean_absolute_difference_as_percent_of_the_mean_size": 2.4, "mean_absolute_difference_in_changes_between_members_as_percent_of_their_mean_size": 3.3}, "LC-ωPBE-D3(BJ) against ωB97M-V": {"on_each_member's_sign": {"agree": 2, "disagree": 0}, "on_each_pair's_order": {"agree": 1, "disagree": 0}, "mean_difference": 2.4, "mean_absolute_difference_as_percent_of_the_mean_size": 3.6, "mean_absolute_difference_in_changes_between_members_as_percent_of_their_mean_size": 10.0}, "ωB97M-V in C-PCM against ωB97M-V": {"on_each_member's_sign": {"agree": 2, "disagree": 0}, "on_each_pair's_order": {"agree": 1, "disagree": 0}, "mean_difference": -2.65, "mean_absolute_difference_as_percent_of_the_mean_size": 4.0, "mean_absolute_difference_in_changes_between_members_as_percent_of_their_mean_size": 7.1}}}, {"quantity": "the path's highest free energy above the separate reactants at 25 °C, in kJ/mol", "methods_and_checks": ["Each cluster is a free molecule, whose name gives the bond that breaks after a dash, or as atoms 1 and 2 of its SMILES, and one step's rate isn't a film's etch rate. The functionals' values are def2-TZVPD single points by PySCF 2.15.1, in SMD water unless another continuum is named, on B3LYP-D4's structures, which a learned potential proposed, and with B3LYP-D4's vibrations. Any CCSD(T) is Psi4 1.11's DLPNO, with MP2's correction to the basis limit and ωB97M-V's solvation. The separate reactants are the cluster alone, and the etchant with its waters, each at 1 mol/L but for water, which is pure. Every method's barrier is along the path whose top is the lowest found by ωB97M-V, though it may start from a minimum beside that path, and every method's highest free energy is on that same path, which needn't be the lowest by the other methods. These calculations missed their check against measurements. ωB97M-V's barriers are 13 kJ/mol (17%) off on average for molecules in water, and order 49 of 53 clearly different pairs rightly, but its differences are about as far off as the measured ones are large. Against films' etch rates it's 27 kJ/mol (30%) off for Si, Ge and their compounds, and 44 (54%) too low for metals' oxides. It orders only 24 of 35 clear pairs of films rightly, and wrongly makes nitride faster than silica in dilute HF, and Ge slower than Si in H₂O₂.", "A metal starts with at most four neighbours here, fewer than it has in many solids, and so may react far more easily than its film. Its levels include its uptake of water, which is taken to be fast, so they aren't like for like with a nonmetal's. It can take up only the case's own few waters, which it shares with any second metal, so it may still have too few.", "Water's own path also runs in such a bath, so a barrier above water's doesn't mean that this etchant slows the step."], "members": [{"member": "Al(NH₂)₂(NH₃)–NHAl(NH₂)₂(NH₃)", "ωB97M-V": -310.9, "PBE0-D3(BJ)": -294.5, "r²SCAN-D4": -315.4, "LC-ωPBE-D3(BJ)": -314.0, "ωB97M-V in C-PCM": -296.5}, {"member": "In(NH₂)₂(NH₃)–NHIn(NH₂)₂(NH₃)", "ωB97M-V": -269.3, "PBE0-D3(BJ)": -251.3, "r²SCAN-D4": -283.6, "LC-ωPBE-D3(BJ)": -274.6, "ωB97M-V in C-PCM": -257.0}], "agreement": {"margin": 4.0, "all methods": {"on_each_member's_sign": {"agree": 2, "disagree": 0}, "on_each_pair's_order": {"agree": 1, "disagree": 0}}, "PBE0-D3(BJ) against ωB97M-V": {"on_each_member's_sign": {"agree": 2, "disagree": 0}, "on_each_pair's_order": {"agree": 1, "disagree": 0}, "mean_difference": 17.2, "mean_absolute_difference_as_percent_of_the_mean_size": 5.9, "mean_absolute_difference_in_changes_between_members_as_percent_of_their_mean_size": 3.8}, "r²SCAN-D4 against ωB97M-V": {"on_each_member's_sign": {"agree": 2, "disagree": 0}, "on_each_pair's_order": {"agree": 1, "disagree": 0}, "mean_difference": -9.4, "mean_absolute_difference_as_percent_of_the_mean_size": 3.2, "mean_absolute_difference_in_changes_between_members_as_percent_of_their_mean_size": 23.6}, "LC-ωPBE-D3(BJ) against ωB97M-V": {"on_each_member's_sign": {"agree": 2, "disagree": 0}, "on_each_pair's_order": {"agree": 1, "disagree": 0}, "mean_difference": -4.2, "mean_absolute_difference_as_percent_of_the_mean_size": 1.4, "mean_absolute_difference_in_changes_between_members_as_percent_of_their_mean_size": 5.3}, "ωB97M-V in C-PCM against ωB97M-V": {"on_each_member's_sign": {"agree": 2, "disagree": 0}, "on_each_pair's_order": {"agree": 1, "disagree": 0}, "mean_difference": 13.3, "mean_absolute_difference_as_percent_of_the_mean_size": 4.6, "mean_absolute_difference_in_changes_between_members_as_percent_of_their_mean_size": 5.0}}}]}